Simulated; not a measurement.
{"property": "local vibrational modes of a defect", "host": "α-Al₂O₃", "formula": "Al2O3", "defect": "Ga on a site of Al paired with N on a site of O", "symbol": "Ga_Al–N_O", "charge": "-1", "space_group_of_the_host": "R-3c", "series": ["Local modes of N on a site of O paired with another defect, in α-Al₂O₃", "Local modes of Ga_Al–N_O in α-Al₂O₃, by charge", "Local modes of Ga_Al–N_O(-1) across hosts"], "method": "Every value is calculated by DFT, and not measured, in the plane-wave PAW program VASP 6.6.1, and is in the meta-GGA r²SCAN unless it's under another method's name. The cell has 80 sites, on the lattice of r²SCAN in our DFT code, with one mean-value k-point, a cutoff of 500 eV and the PAW files Al, Ga_d_GW, N_GW_new and O_GW_new. Its charge has a uniform background, and its forces no correction for that. Each run began with a rough one in PBEsol, from neutral atoms, whose mismatch in charge can set off a BRMIX warning there. The form and spin that it starts from were the lowest at this charge in HSE06, in a search of many sites, shapes and spins in our DFT code, on an earlier build, in which this charge is stable for some Fermi levels. That leaves out states whose carrier spreads into the host's bands. Such a search misses a lower form in about 4% of cases. r²SCAN relaxed that start, and moved the light atom (N#1) by ±0.02 Å along three axes. The other force constants began as the perfect supercell's in r²SCAN, with guessed springs for new bonds. Those that a local mode needs were then calculated, by further moves along it, until at least 95% of it lay along calculated moves. That analysis is by our own code. To compare methods, the screened hybrid HSE06 and the GGAs PBEsol and RPBE were each set to relax the defect in that cell, and to move it there along the highest of those modes, up to three (only the highest of a degenerate set), allowing for a small change in their shape. All keep that one lattice. Each method's own would change its values. There is no dispersion term, spin–orbit coupling, temperature or zero-point expansion of the lattice.", "lab_check": "For modes of heavier atoms, r²SCAN passed a check against 45 measured lines in semiconductors, with none in an oxide. It found no mode for one. Its harmonic values of the rest were 2.0% off on average and 9% at worst, and its changes between defects in one host were 8% off, with the right sign in 269 of the 270 that were over 3%. HSE06 was about 2% off, and PBEsol and RPBE 3 to 4% too low. Over both H and heavier atoms, 45 isotope shifts were 4.6% off. Most of the measured lines were read in abstracts, reviews and tables, and no mode in a gap of the host's bands was among them.", "known_error": "In 95 defects in oxides, nitrides and other crystals with wide gaps, a cell of about twice this size changed local modes by 0.5% on average and 2.6% at most, but for one that relaxed otherwise. A 2×2×2 k-mesh changed those of about 120 defects by 0.2% on average and 3% at most. Harder PAW files at 950 eV changed 115 defects' modes by 0.5% on average and 7% at most. Moving every atom changed three defects' by at most 0.2%. A mode near a band's edge can count as local in one cell and not in another, and one can be missed if it's weakly localised, above all in a gap, or if it lies mostly on a displaced neighbour. Under 1,000 cm⁻¹ HSE06's values, which come from its forces, are now and then rough. ", "definitions": "A local mode here lies outside the perfect crystal's phonon bands (over 1% above their top, or in a gap and 2.5% clear of them), and has at least 30% of its kinetic energy on the light atoms and their neighbours. The defect's other atoms may have modes of their own, which are given apart, and only where they were calculated and lie over 2% above the bands. The point group is that of the atoms within about 3 Å of the defect, to 0.05 Å. Modes that it makes degenerate are given as one, at their mean, since the cell's shape and its k-points can split them, and can lower the point group too. Wavenumbers are harmonic unless they're called anharmonic, and are for each element's commonest isotope. Whether a mode shows in infrared absorption or Raman scattering isn't calculated. A light atom's force constants and own wavenumbers are with every other atom held, along its three principal axes, and aren't lines of a spectrum. Its quartiles are those of the wavenumbers among which its kinetic energy along that axis is shared once all atoms move. Inside the host's bands these are rough, since they rest mostly on the perfect crystal's force constants, and are no sharp lines. A small v is a vacancy.", "structure_in_r²SCAN": {"shape": "One Ga lies on a 6-fold site of Al, with 1 N at 1.83 Å and 5 O at 1.92 to 2.13 Å. One N lies on a 4-fold site of O, with 3 Al at 1.82 to 1.89 Å and 1 Ga at 1.83 Å. Those two atoms are 1.83 Å apart.", "point_group": "C1", "atoms_Å": {"N#1": "0.000 0.000 0.000", "Al#2": "-1.617 0.181 -0.810", "Ga#3": "0.728 1.517 0.711", "Al#4": "0.724 -1.159 -1.295", "Al#5": "0.733 -1.152 1.311"}, "largest_force_left_eV/Å": 0.009}, "electrons_in_r²SCAN": {"net_spin_μB": 0, "least_gap_within_one_spin_at_the_k_point_eV": 6.35, "energies_of_other_net_spins_above_it_unrelaxed_eV": {"2 μB": 6.63}}, "top_of_the_host's_phonon_bands_in_r²SCAN": "877 cm⁻¹, from the force constants of a perfect cell of 190 sites. Those lack the long-range field of the longest longitudinal optical waves, which may lie higher, or in a gap. Without that field a gap among the optical bands can also close, and a mode in it then isn't listed.", "local_modes": [{"r²SCAN_wavenumber_cm⁻¹": 948, "degeneracy": 1, "lies": "8% above the host's phonon bands", "shares_of_its_kinetic_energy": {"N#1": 0.78, "Al#2": 0.06, "Ga#3": 0.02}, "moves_for_a_longest_of_1": {"N#1": "0.63 0.42 0.65", "Al#2": "-0.17 0.00 -0.11", "Ga#3": "-0.03 -0.06 -0.03", "Al#4": "-0.01 -0.05 -0.07", "Al#5": "-0.04 0.00 -0.05"}, "changes_of_bonds_with_those_moves": {"N#1–Al#2": 1.0, "N#1–Ga#3": -0.93, "N#1–Al#4": 0.54, "N#1–Al#5": -0.49}, "direction_of_N#1's_move": "49° from the c axis", "isotopes_in_r²SCAN": [{"change": "¹⁵N in place of ¹⁴N at N#1", "wavenumber_cm⁻¹": 924, "shift_cm⁻¹": -24.5}], "by_method_cm⁻¹": {"r²SCAN": 948, "HSE06": 946, "PBEsol": 931, "RPBE": 940}, "methods'_range_as_%_of_their_mean": 1.9}], "light_atoms_in_r²SCAN": [{"atom": "N#1", "neighbours_Å": {"Al#2": 1.817, "Ga#3": 1.827, "Al#4": 1.882, "Al#5": 1.893}, "principal_axes": [{"axis": "0.58 0.51 0.64", "force_constant_eV/Å²": 39.6, "own_wavenumber_cm⁻¹": 877, "quartiles_cm⁻¹": [950, 950, 950]}, {"axis": "0.58 -0.81 0.12", "force_constant_eV/Å²": 31.5, "own_wavenumber_cm⁻¹": 782, "quartiles_cm⁻¹": [740, 880, 880]}, {"axis": "-0.57 -0.30 0.76", "force_constant_eV/Å²": 16.5, "own_wavenumber_cm⁻¹": 565, "quartiles_cm⁻¹": [440, 570, 660]}]}], "bonds_by_method_Å": {"mean from N#1 to Al#2 and Al#4": {"r²SCAN": 1.85, "HSE06": 1.85, "PBEsol": 1.853, "RPBE": 1.849}}, "host_crystal": {"primitive_cell_Å": ["-4.7596 0.0000 0.0000", "2.3798 -4.1219 0.0000", "-2.3798 1.3740 4.3321"], "supercell_matrices": {"80 sites": [[-2, -2, 0], [-2, 0, 0], [0, 0, -2]]}}, "run_times": ["r²SCAN relaxation, force constants and local modes, in VASP, in the small cell (80 atoms): 1,073 s on 16 vCPUs (AMD EPYC).", "HSE06 relaxation and displacements, in VASP, in the small cell (80 atoms): 922 s on 16 vCPUs (Intel Xeon).", "PBEsol relaxation and displacements, in VASP, in the small cell (80 atoms): 142 s on 16 vCPUs (AMD EPYC).", "RPBE relaxation and displacements, in VASP, in the small cell (80 atoms): 148 s on 16 vCPUs (AMD EPYC).", "r²SCAN single point at another spin, in VASP, in the small cell (80 atoms): 90 s on 16 vCPUs (AMD EPYC)."]}